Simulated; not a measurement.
{"subject": "Diffusion of O as an interstitial along the Σ3 (112)[1-10] symmetric tilt boundary of RuAl (CsCl type)", "series": ["Interstitials diffusing along the Σ3 (112)[1-10] symmetric tilt boundary of RuAl (CsCl type), in which the moving element changes", "Diffusion of O as an interstitial along grain boundaries of RuAl (CsCl type), in which the boundary changes"], "method": "Plane-wave PAW r²SCAN, at a cutoff of 540 eV, with no spin–orbit coupling, zero-point energy, tunnelling or entropy. The periodic cell has 176 sites and one defect, 9.9 Å from its images. Its size is fixed, as are the atoms at its second boundary, 13.5 Å away. The perfect crystal's cell has 128 sites, and meshes that are about as dense. A learned potential proposed the defect's forms and the hops between them, some of several atoms at once, within about 4.5 Å of the boundary. An optimiser of ours then relaxed on r²SCAN's forces the forms that might be lowest, and the forms and saddles of the lowest routes, aiming at 0.03 eV/Å, on 4 k-points and with a Gaussian smearing of 0.25 eV. Those runs had no spin. Hops in which atoms pass from site to site in a ring round the cell, or that take an antisite about half its width from the rest of the defect, were left out. Each relaxed hop was traced from end to end, in steps that move no atom by more than about 1 Å, so a short one may have no points but its ends and its top. No frequencies were calculated. Each energy is a single point on 24 k-points, with a search for lower electronic states, extrapolated from a smearing of 0.15 eV. There the program solves a few k-points and interpolates to the rest, and the search's trials take a coarser mesh. The other methods are such single points on r²SCAN's deciding structures, on 24 k-points, scaled to their own volume of RuAl: PBEsol (510 eV, lengths × 0.9975) and RPBE (510 eV, lengths × 1.0131). Lengths, charges and moments are r²SCAN's. A route is a chain of hops that carries O on without end, at least partly along the named direction, and its migration barrier is its highest point over that defect's lowest form. Each migration barrier counts from the lowest state in its own cell, so where the boundary binds the mover it can have a higher one than the crystal and still carry more.", "known_errors": "In random cases without a gap, a second search, twice as hard and on another potential, changed the easiest direction's value by 0.03 eV on average (2% of the mean value), and by over 0.1 eV in 4 of 32, and the other direction's by 0.02 eV on average (1% of the mean value), and by over 0.1 eV in 3 of 32. In tests, mostly of metals' grain boundaries, a new search in a cell of about twice the area changed the easiest direction's value by 0.15 eV on average (8% of the mean value), and by over 0.1 eV in 7 of 12, and the other direction's by 0.13 eV on average (6% of the mean value), and by over 0.1 eV in 3 of 11. One ordered boundary or interface at 0 K isn't a real one, which is more disordered and has many routes.", "lab_check": "Too few measurements could be compared to pass or fail our migration barriers in conducting compounds. The mean error of r²SCAN was 1.56 eV for 3 loosely measured activation energies of guests in films of TiN (205% of their size, with all of ours too high). Such measurements disagree widely, and a film may have open gaps between its grains.", "clean_boundary": {"method": "r²SCAN", "crystal": "CsCl type", "sigma": 3, "disorientation_deg": 60.0, "energy_J_m2": 0.633, "excess_volume_A": 0.14, "work_of_separation_J_m2": 4.86, "roomiest_hole_radius_A": 1.87, "roomiest_hole_radius_in_the_bulk_A": 1.67, "repeat_in_coincidence_cells": 1, "found_by": "A search of 1,492 trials on interatomic potentials, ranked by the learned PET-MAD, varied the grains' slide, the boundary's number of atoms and its repeat, at the crystal's composition. r²SCAN relaxed the lowest candidates, and this is the lowest of those that ended soundly, or the simplest that ties with it."}, "in_the_perfect_crystal": [{"defect": "O as an interstitial", "searched": {"PET-MAD": {"starts": 19, "forms": 1, "paths": 5}, "r²SCAN": {"forms": 1, "paths": 1}}, "forms": [{"form": "A", "O": {"neighbours_A": {"Al": [1.81, 1.81], "Ru": [2.15, 2.15, 2.15, 2.16]}, "next_atom_beyond_those_A": 3.37, "Voronoi_volume_A3": 8.4, "Bader_charge_e": -1.45}, "over_the_lowest_form_eV": {"r²SCAN": 0.0}}], "main_hops": [{"hop": 1, "between_forms": ["A", "A"], "atoms_that_move_A": [["O", 2.11]], "O_at_the_top": {"neighbours_A": {"Al": [1.81, 2.12, 2.14], "Ru": [2.0, 2.0]}, "next_atom_beyond_those_A": 2.66, "Voronoi_volume_A3": 9.1, "Bader_charge_e": -1.52, "moment_muB": 0.0}, "top_over_its_two_ends_eV": {"r²SCAN": [1.6, 1.6]}, "top_over_the_lowest_form_eV": {"r²SCAN": 1.6}}], "lowest_route_in_any_direction": {"hops_in_a_repeat": 2, "repeat_A": 2.98, "highest_hop": 1, "migration_barrier_eV": {"r²SCAN": 1.6, "PBEsol": 1.38, "RPBE": 1.26}}}], "at_the_boundary": [{"defect": "O as an interstitial", "searched": {"PET-MAD": {"starts": 80, "forms": 10, "paths": 134}, "r²SCAN": {"forms": 7, "paths": 10, "further_tops_looked_at": 11}}, "forms": [{"form": "A", "O": {"height_A": 0.01, "neighbours_A": {"Al": [1.8, 1.8], "Ru": [2.21, 2.22, 2.26, 2.27]}, "next_atom_beyond_those_A": 3.21, "Voronoi_volume_A3": 9.0, "Bader_charge_e": -1.51, "moment_muB": 0.01}, "over_the_lowest_form_eV": {"r²SCAN": 0.0}}, {"form": "B", "O": {"height_A": 0.0, "neighbours_A": {"Al": [1.86, 1.91, 1.91], "Ru": [2.13, 2.13]}, "next_atom_beyond_those_A": 2.68, "Voronoi_volume_A3": 8.8, "Bader_charge_e": -1.61, "moment_muB": 0.0}, "over_the_lowest_form_eV": {"r²SCAN": 0.3}}, {"form": "C", "O": {"height_A": 0.78, "neighbours_A": {"Al": [1.78, 1.82], "Ru": [2.07, 2.16, 2.21]}, "next_atom_beyond_those_A": 2.59, "Voronoi_volume_A3": 9.0, "Bader_charge_e": -1.5, "moment_muB": 0.0}, "over_the_lowest_form_eV": {"r²SCAN": 0.42}}, {"form": "D", "O": {"height_A": 1.27, "neighbours_A": {"Al": [1.82, 1.84], "Ru": [2.14, 2.14, 2.18, 2.19]}, "next_atom_beyond_those_A": 3.32, "Voronoi_volume_A3": 8.5, "Bader_charge_e": -1.46, "moment_muB": 0.0}, "over_the_lowest_form_eV": {"r²SCAN": 0.62}}, {"form": "E", "O": {"height_A": 1.88, "neighbours_A": {"Al": [1.8, 1.81], "Ru": [2.14, 2.16, 2.19, 2.22]}, "next_atom_beyond_those_A": 3.36, "Voronoi_volume_A3": 8.5, "Bader_charge_e": -1.48, "moment_muB": 0.0}, "over_the_lowest_form_eV": {"r²SCAN": 0.86}}, {"form": "F", "O": {"height_A": 0.0, "neighbours_A": {"Al": [1.74], "Ru": [1.91, 1.91, 1.98]}, "next_atom_beyond_those_A": 2.93, "Voronoi_volume_A3": 9.8, "Bader_charge_e": -1.19, "moment_muB": 0.0}, "over_the_lowest_form_eV": {"r²SCAN": 1.01}}], "main_hops": [{"hop": 1, "between_forms": ["C", "B"], "atoms_that_move_A": [["O", 0.99]], "O_at_the_top": {"height_A": 0.78, "neighbours_A": {"Al": [1.78, 1.82], "Ru": [2.07, 2.16, 2.21]}, "next_atom_beyond_those_A": 2.59, "Voronoi_volume_A3": 9.0, "Bader_charge_e": -1.5, "moment_muB": 0.0}, "top": "Its higher end, as no barrier was found between the two.", "top_over_its_two_ends_eV": {"r²SCAN": [0.0, 0.12]}, "top_over_the_lowest_form_eV": {"r²SCAN": 0.42}}, {"hop": 2, "between_forms": ["B", "B"], "atoms_that_move_A": [["O", 1.03]], "O_at_the_top": {"height_A": 0.0, "neighbours_A": {"Al": [1.87, 1.88, 2.2, 2.22], "Ru": [2.07, 2.07]}, "next_atom_beyond_those_A": 3.04, "Voronoi_volume_A3": 8.6, "Bader_charge_e": -1.63, "moment_muB": 0.0}, "top_over_its_two_ends_eV": {"r²SCAN": [0.21, 0.21]}, "top_over_the_lowest_form_eV": {"r²SCAN": 0.5}}, {"hop": 3, "between_forms": ["B", "C"], "atoms_that_move_A": [["O", 2.76]], "O_at_the_top": {"height_A": 0.83, "neighbours_A": {"Al": [1.79, 2.19, 2.21], "Ru": [1.96, 2.05]}, "next_atom_beyond_those_A": 2.65, "Voronoi_volume_A3": 9.5, "Bader_charge_e": -1.51, "moment_muB": -0.0}, "top_over_its_two_ends_eV": {"r²SCAN": [1.09, 0.97]}, "top_over_the_lowest_form_eV": {"r²SCAN": 1.39}}, {"hop": 4, "between_forms": ["F", "B"], "atoms_that_move_A": [["O", 1.57]], "O_at_the_top": {"height_A": 0.0, "neighbours_A": {"Al": [1.73], "Ru": [1.9, 1.91]}, "next_atom_beyond_those_A": 2.49, "Voronoi_volume_A3": 9.9, "Bader_charge_e": -1.25, "moment_muB": 0.0}, "top_over_its_two_ends_eV": {"r²SCAN": [0.48, 1.2]}, "top_over_the_lowest_form_eV": {"r²SCAN": 1.5}}, {"hop": 5, "between_forms": ["F", "D"], "atoms_that_move_A": [["O", 1.57]], "O_at_the_top": {"height_A": 0.74, "neighbours_A": {"Al": [1.78, 2.11], "Ru": [1.98, 2.05, 2.34]}, "next_atom_beyond_those_A": 2.61, "Voronoi_volume_A3": 9.6, "Bader_charge_e": -1.37, "moment_muB": 0.0}, "top_over_its_two_ends_eV": {"r²SCAN": [0.53, 0.92]}, "top_over_the_lowest_form_eV": {"r²SCAN": 1.54}}, {"hop": 6, "between_forms": ["C", "E"], "atoms_that_move_A": [["O", 2.02]], "O_at_the_top": {"height_A": 1.23, "neighbours_A": {"Al": [1.79, 1.97, 2.37], "Ru": [2.0, 2.06]}, "next_atom_beyond_those_A": 2.76, "Voronoi_volume_A3": 9.4, "Bader_charge_e": -1.51, "moment_muB": 0.02}, "top_over_its_two_ends_eV": {"r²SCAN": [1.37, 0.92]}, "top_over_the_lowest_form_eV": {"r²SCAN": 1.78}}, {"hop": 7, "between_forms": ["D", "E"], "atoms_that_move_A": [["O", 2.1]], "O_at_the_top": {"height_A": 1.17, "neighbours_A": {"Al": [1.78, 2.19, 2.19], "Ru": [1.96, 1.97]}, "next_atom_beyond_those_A": 2.86, "Voronoi_volume_A3": 9.4, "Bader_charge_e": -1.44, "moment_muB": 0.0}, "top_over_its_two_ends_eV": {"r²SCAN": [1.36, 1.13]}, "top_over_the_lowest_form_eV": {"r²SCAN": 1.99}}], "lowest_route_along_[1-10]": {"hops_in_a_repeat": 3, "repeat_A": {"[1-10]": 4.22, "[11-1]": 0.0}, "highest_hop": 3, "migration_barrier_eV": {"r²SCAN": 1.39, "PBEsol": 1.1, "RPBE": 1.07}}, "lowest_route_along_[11-1]": {"hops_in_a_repeat": 5, "repeat_A": {"[1-10]": 0.0, "[11-1]": 5.17}, "highest_hop": 7, "migration_barrier_eV": {"r²SCAN": 1.99, "PBEsol": 1.68, "RPBE": 1.61}}}], "result": {"in the perfect crystal": {"migration_barrier_eV": {"r²SCAN": 1.6, "PBEsol": 1.38, "RPBE": 1.26}}, "along [1-10]": {"migration_barrier_eV": {"r²SCAN": 1.39, "PBEsol": 1.1, "RPBE": 1.07}}, "along [11-1]": {"migration_barrier_eV": {"r²SCAN": 1.99, "PBEsol": 1.68, "RPBE": 1.61}}, "segregation_energy_eV_negative_if_bound": {"r²SCAN": -0.61, "PBEsol": -0.58, "RPBE": -0.61}, "easiest_top_over_the_lowest_state_in_the_perfect_crystal_eV": {"r²SCAN": 0.78, "PBEsol": 0.52, "RPBE": 0.46}, "easiest_direction_less_the_perfect_crystal_eV": {"r²SCAN": -0.21, "PBEsol": -0.28, "RPBE": -0.19}, "agreement": "The methods agree on the sign. In r²SCAN, PBEsol and RPBE the migration barrier is lower along the boundary. They span 0.09 eV, or 32% of the largest.", "with_the_segregation_energy_counted": {"about": "That difference plus the segregation energy is the change in the activation energy of the flux that this defect carries, while it's dilute and in equilibrium with the perfect crystal. A strongly bound one soon fills its sites, and then gains less. Another defect may carry more.", "easiest_direction_less_the_perfect_crystal_eV": {"r²SCAN": -0.81, "PBEsol": -0.86, "RPBE": -0.8}, "agreement": "The methods agree on the sign. In r²SCAN, PBEsol and RPBE that flux has a lower activation energy along the boundary. They span 0.06 eV, or 7% of the largest."}, "log10_rates": {"about": "The common logarithm of (kT/h) exp(−E/kT), per second, with that migration barrier as E. The prefactor is assumed, and entropies and correlation are left out, so it may be off by a few powers of ten. It's for a defect that is already there.", "at_100_C": {"easiest direction": {"r²SCAN": -5.9, "PBEsol": -2.0, "RPBE": -1.6, "spread": 4.3}, "perfect crystal": {"r²SCAN": -8.7, "PBEsol": -5.7, "RPBE": -4.1, "spread": 4.6}}, "at_400_C": {"easiest direction": {"r²SCAN": 2.7, "PBEsol": 4.9, "RPBE": 5.1, "spread": 2.4}, "perfect crystal": {"r²SCAN": 1.2, "PBEsol": 2.8, "RPBE": 3.7, "spread": 2.5}}}}, "structures": {"of": "O as an interstitial, at the boundary, relaxed in r²SCAN", "cell_A": [[8.4373, 5.1668, 0.0], [-8.4373, 5.1668, 0.0], [0.0, 0.0, 27.0687]], "boundary_at_z_A": 13.53, "symbols": "Al Ru Ru Al Al Ru Al Ru Ru Al Al Ru Al Ru Ru Al Al Ru Al Ru Ru Al Al Ru Ru Al Ru Al Al Ru Ru Al Al Ru Ru Al Al Ru Al Ru Al Ru Al Ru Ru Al Ru Al Ru Al Al Ru Ru Al Al Ru Ru Al Al Ru Al Ru Ru Al Ru Al Al Ru Ru Al Al Ru Ru Al Al Ru Al Ru Al Ru Al Ru Ru Al Ru Al Ru Al Al Ru Ru Al Al Ru Ru Al Al Ru Al Ru Ru Al Ru Al Al Ru Ru Al Al Ru Ru Al Al Ru Al Ru Al Ru Al Ru Ru Al Ru Al Ru Al Al Ru Ru Al Al Ru Ru Al Al Ru Al Ru Ru Al Ru Al Al Ru Ru Al Al Ru Ru Al Al Ru Al Ru Al Ru Al Ru Ru Al Ru Al Ru Al Al Ru Ru Al Al Ru Ru Al Al Ru Al Ru O", "lowest_form_A": [[-3.16, 6.12, 0.0], [-3.16, 8.68, 0.0], [-1.06, 10.3, 1.26], [-1.06, 7.74, 1.36], [-1.06, 7.74, 25.71], [-1.06, 10.3, 25.81], [1.06, 0.95, 0.0], [1.06, 3.52, 0.0], [3.16, 5.14, 1.26], [3.16, 2.57, 1.36], [3.16, 2.57, 25.71], [3.16, 5.14, 25.81], [1.06, 6.12, 0.0], [1.06, 8.68, 0.0], [3.16, 10.3, 1.26], [3.16, 7.74, 1.36], [3.16, 7.74, 25.71], [3.16, 10.3, 25.81], [5.27, 6.12, 0.0], [5.27, 8.68, 0.0], [7.38, 10.3, 1.26], [7.38, 7.74, 1.36], [7.38, 7.74, 25.71], [7.38, 10.3, 25.81], [-3.16, 6.85, 2.45], [-3.16, 9.43, 2.51], [-1.06, 8.62, 3.73], [-1.06, 6.04, 3.74], [-3.16, 7.74, 4.91], [-3.16, 10.33, 4.92], [-1.05, 6.91, 6.16], [-1.06, 9.49, 6.16], [-3.16, 6.02, 7.35], [-3.16, 8.6, 7.35], [-1.06, 5.18, 8.59], [-1.05, 7.77, 8.6], [-3.14, 9.47, 9.77], [-3.16, 6.9, 9.78], [-1.06, 6.07, 11.01], [-1.05, 8.65, 11.06], [-3.15, 7.76, 12.17], [-3.17, 5.2, 12.27], [-1.06, 9.35, 13.53], [-1.05, 6.82, 13.53], [-3.17, 5.2, 14.8], [-3.15, 7.76, 14.9], [-1.05, 8.65, 16.0], [-1.06, 6.07, 16.06], [-3.16, 6.89, 17.28], [-3.14, 9.47, 17.29], [-1.05, 7.77, 18.46], [-1.06, 5.18, 18.47], [-3.16, 8.6, 19.71], [-3.16, 6.02, 19.72], [-1.06, 9.49, 20.91], [-1.05, 6.9, 20.91], [-3.17, 10.33, 22.14], [-3.16, 7.74, 22.16], [-1.06, 6.04, 23.33], [-1.06, 8.62, 23.34], [-3.16, 9.43, 24.56], [-3.16, 6.84, 24.62], [1.05, 1.68, 2.45], [1.05, 4.27, 2.51], [3.16, 3.46, 3.73], [3.16, 0.88, 3.74], [1.05, 2.57, 4.91], [1.05, 5.16, 4.92], [3.16, 1.74, 6.16], [3.16, 4.32, 6.16], [1.06, 0.85, 7.34], [1.06, 3.43, 7.35], [3.16, 0.01, 8.58], [3.17, 2.6, 8.6], [1.06, 4.32, 9.76], [1.06, 1.72, 9.77], [3.17, 0.9, 10.98], [3.2, 3.5, 11.06], [1.06, 2.77, 11.98], [1.05, 0.0, 12.23], [3.2, 4.24, 13.53], [3.26, 1.61, 13.53], [1.05, -0.0, 14.84], [1.06, 2.76, 15.08], [3.2, 3.5, 16.0], [3.17, 0.9, 16.09], [1.06, 1.72, 17.29], [1.06, 4.32, 17.31], [3.17, 2.6, 18.47], [3.16, 0.01, 18.49], [1.05, 3.43, 19.72], [1.06, 0.85, 19.73], [3.16, 4.32, 20.9], [3.16, 1.74, 20.91], [1.05, 5.16, 22.14], [1.05, 2.57, 22.16], [3.16, 0.88, 23.33], [3.16, 3.45, 23.34], [1.05, 4.27, 24.56], [1.05, 1.68, 24.62], [1.05, 6.85, 2.45], [1.05, 9.43, 2.51], [3.16, 8.62, 3.73], [3.16, 6.04, 3.74], [1.05, 7.74, 4.92], [1.05, 10.33, 4.92], [3.16, 6.91, 6.16], [3.16, 9.49, 6.16], [1.06, 6.02, 7.36], [1.06, 8.6, 7.36], [3.17, 5.18, 8.59], [3.16, 7.77, 8.6], [1.06, 9.47, 9.78], [1.06, 6.89, 9.78], [3.17, 6.07, 11.01], [3.16, 8.65, 11.06], [1.06, 7.78, 12.17], [1.06, 5.23, 12.27], [3.17, 9.35, 13.53], [3.16, 6.82, 13.53], [1.05, 5.23, 14.79], [1.06, 7.78, 14.9], [3.16, 8.65, 16.0], [3.17, 6.07, 16.06], [1.06, 6.89, 17.28], [1.06, 9.47, 17.29], [3.16, 7.77, 18.46], [3.17, 5.18, 18.47], [1.05, 8.6, 19.71], [1.06, 6.01, 19.71], [3.16, 9.49, 20.91], [3.16, 6.9, 20.91], [1.05, 10.33, 22.15], [1.05, 7.74, 22.15], [3.16, 6.04, 23.33], [3.16, 8.62, 23.34], [1.05, 9.43, 24.56], [1.05, 6.84, 24.62], [5.27, 6.85, 2.45], [5.27, 9.43, 2.51], [7.38, 8.62, 3.73], [7.38, 6.04, 3.74], [5.27, 7.74, 4.91], [5.27, 10.33, 4.92], [7.38, 6.91, 6.16], [7.38, 9.49, 6.16], [5.27, 6.02, 7.35], [5.27, 8.6, 7.35], [7.39, 5.18, 8.58], [7.38, 7.77, 8.6], [5.26, 9.47, 9.77], [5.27, 6.9, 9.78], [7.38, 6.07, 10.98], [7.35, 8.66, 11.06], [5.26, 7.76, 12.17], [5.28, 5.2, 12.27], [7.35, 9.41, 13.53], [7.29, 6.78, 13.53], [5.28, 5.2, 14.8], [5.26, 7.76, 14.9], [7.35, 8.66, 16.0], [7.38, 6.07, 16.09], [5.27, 6.9, 17.28], [5.26, 9.47, 17.29], [7.38, 7.77, 18.47], [7.39, 5.18, 18.49], [5.27, 8.6, 19.71], [5.28, 6.02, 19.72], [7.38, 9.49, 20.91], [7.38, 6.91, 20.91], [5.27, 10.33, 22.14], [5.27, 7.74, 22.16], [7.38, 6.04, 23.33], [7.38, 8.62, 23.34], [5.27, 9.43, 24.56], [5.27, 6.84, 24.62], [1.05, 1.85, 13.53]], "top_of_the_easiest_route_A": [[-3.16, 6.12, 0.0], [-3.16, 8.68, 0.0], [-1.06, 10.3, 1.26], [-1.06, 7.74, 1.36], [-1.06, 7.74, 25.71], [-1.06, 10.3, 25.81], [1.06, 0.95, 0.0], [1.06, 3.52, 0.0], [3.16, 5.14, 1.26], [3.16, 2.57, 1.36], [3.16, 2.57, 25.71], [3.16, 5.14, 25.81], [1.06, 6.12, 0.0], [1.06, 8.68, 0.0], [3.16, 10.3, 1.26], [3.16, 7.74, 1.36], [3.16, 7.74, 25.71], [3.16, 10.3, 25.81], [5.27, 6.12, 0.0], [5.27, 8.68, 0.0], [7.38, 10.3, 1.26], [7.38, 7.74, 1.36], [7.38, 7.74, 25.71], [7.38, 10.3, 25.81], [-3.17, 6.86, 2.45], [-3.16, 9.44, 2.51], [-1.06, 8.63, 3.72], [-1.06, 6.05, 3.73], [-3.17, 7.76, 4.91], [-3.16, 10.35, 4.91], [-1.06, 6.92, 6.14], [-1.06, 9.51, 6.15], [-3.17, 6.05, 7.34], [-3.16, 8.63, 7.35], [-1.05, 5.22, 8.57], [-1.05, 7.8, 8.58], [-3.16, 9.51, 9.79], [-3.16, 6.92, 9.77], [-1.05, 6.12, 11.0], [-1.05, 8.66, 11.03], [-3.17, 7.79, 12.16], [-3.17, 5.23, 12.24], [-1.06, 9.23, 13.47], [-1.05, 6.81, 13.52], [-3.18, 5.16, 14.82], [-3.17, 7.72, 14.89], [-1.06, 8.63, 15.99], [-1.06, 6.03, 16.06], [-3.16, 6.86, 17.28], [-3.15, 9.44, 17.31], [-1.06, 7.73, 18.46], [-1.05, 5.15, 18.48], [-3.16, 8.58, 19.73], [-3.16, 6.0, 19.71], [-1.06, 9.46, 20.95], [-1.05, 6.88, 20.91], [-3.17, 10.31, 22.16], [-3.16, 7.72, 22.16], [-1.06, 6.03, 23.33], [-1.06, 8.61, 23.35], [-3.16, 9.43, 24.56], [-3.16, 6.84, 24.62], [1.06, 1.69, 2.45], [1.05, 4.28, 2.51], [3.16, 3.47, 3.73], [3.16, 0.89, 3.74], [1.06, 2.59, 4.9], [1.05, 5.18, 4.92], [3.16, 1.76, 6.15], [3.17, 4.35, 6.15], [1.04, 0.88, 7.34], [1.07, 3.47, 7.34], [3.14, 0.05, 8.58], [3.16, 2.64, 8.6], [1.11, 4.36, 9.74], [1.03, 1.77, 9.78], [3.15, 0.94, 11.0], [3.18, 3.52, 11.06], [1.06, 2.67, 12.13], [1.03, 0.09, 12.29], [3.16, 4.23, 13.54], [3.13, 1.66, 13.53], [1.04, 0.01, 14.82], [1.11, 2.59, 14.98], [3.19, 3.48, 16.02], [3.16, 0.88, 16.06], [1.08, 1.7, 17.33], [1.06, 4.28, 17.29], [3.18, 2.58, 18.48], [3.16, -0.01, 18.48], [1.06, 3.42, 19.72], [1.06, 0.83, 19.74], [3.16, 4.31, 20.91], [3.17, 1.72, 20.92], [1.05, 5.15, 22.15], [1.06, 2.56, 22.16], [3.16, 0.87, 23.33], [3.16, 3.44, 23.34], [1.05, 4.26, 24.56], [1.05, 1.67, 24.62], [1.05, 6.86, 2.45], [1.05, 9.44, 2.51], [3.16, 8.63, 3.72], [3.16, 6.06, 3.74], [1.06, 7.76, 4.91], [1.05, 10.35, 4.91], [3.17, 6.93, 6.15], [3.16, 9.52, 6.15], [1.06, 6.05, 7.34], [1.05, 8.63, 7.35], [3.19, 5.22, 8.57], [3.17, 7.8, 8.6], [1.05, 9.51, 9.79], [1.06, 6.92, 9.77], [3.18, 6.1, 11.0], [3.15, 8.69, 11.06], [1.06, 7.78, 12.16], [1.06, 5.23, 12.24], [3.17, 9.39, 13.54], [3.2, 6.82, 13.53], [1.07, 5.16, 14.82], [1.06, 7.72, 14.89], [3.14, 8.64, 16.02], [3.16, 6.05, 16.06], [1.05, 6.86, 17.28], [1.04, 9.44, 17.31], [3.14, 7.75, 18.48], [3.17, 5.16, 18.48], [1.05, 8.58, 19.73], [1.06, 6.0, 19.71], [3.16, 9.48, 20.91], [3.16, 6.89, 20.92], [1.06, 10.32, 22.16], [1.05, 7.72, 22.16], [3.16, 6.03, 23.34], [3.16, 8.61, 23.34], [1.05, 9.43, 24.56], [1.05, 6.84, 24.62], [5.27, 6.86, 2.45], [5.27, 9.44, 2.51], [7.38, 8.63, 3.72], [7.38, 6.05, 3.72], [5.27, 7.76, 4.9], [5.27, 10.35, 4.92], [7.38, 6.92, 6.12], [7.38, 9.51, 6.15], [5.28, 6.05, 7.34], [5.26, 8.63, 7.34], [7.38, 5.19, 8.57], [7.38, 7.77, 8.49], [5.22, 9.53, 9.74], [5.3, 6.94, 9.78], [7.38, 6.03, 10.97], [7.38, 8.77, 10.79], [5.27, 7.84, 12.13], [5.3, 5.26, 12.29], [7.38, 9.54, 13.68], [7.38, 6.45, 13.85], [5.28, 5.18, 14.82], [5.22, 7.75, 14.98], [7.38, 8.58, 16.03], [7.38, 6.02, 16.26], [5.25, 6.86, 17.33], [5.27, 9.44, 17.3], [7.38, 7.74, 18.5], [7.38, 5.13, 18.55], [5.27, 8.58, 19.72], [5.26, 5.99, 19.74], [7.38, 9.47, 20.91], [7.38, 6.89, 20.93], [5.27, 10.31, 22.15], [5.27, 7.72, 22.16], [7.38, 6.03, 23.34], [7.38, 8.61, 23.34], [5.27, 9.43, 24.56], [5.27, 6.84, 24.62], [-1.06, 2.88, 12.7]]}, "run_times": ["search for forms and paths on the learned potential PET-MAD (177 atoms): 2,115 s on 16 vCPUs (AMD EPYC).", "r²SCAN relaxations of forms, paths and saddles in the DFT code, 24 runs (177 atoms): 94 to 2,929 s each on 16 vCPUs (AMD EPYC, Intel Xeon).", "search for forms and paths on the learned potential PET-MAD, 9 runs (129 to 177 atoms): 3 to 2,800 s each on 8 vCPUs (AMD EPYC, Intel Xeon).", "r²SCAN single point, with a search for lower electronic states, in the DFT code, 13 runs (176 to 177 atoms): 130 to 211 s each on one H100.", "PBEsol stresses of the perfect crystal, for its lattice, in the DFT code (2 atoms): 5 s on 16 vCPUs (AMD EPYC).", "PBEsol single point, with a search for lower electronic states, in the DFT code, 6 runs (129 to 177 atoms): 25 to 35 s each on one H100.", "RPBE stresses of the perfect crystal, for its lattice, in the DFT code (2 atoms): 5 s on 16 vCPUs (AMD EPYC).", "RPBE single point, with a search for lower electronic states, in the DFT code, 6 runs (129 to 177 atoms): 23 to 32 s each on one H100.", "r²SCAN relaxations of forms, paths and saddles in the DFT code, 2 runs (129 atoms): 318 to 940 s each on 8 vCPUs (AMD EPYC 9755, Intel Xeon).", "r²SCAN single point, with a search for lower electronic states, in the DFT code, 3 runs (128 to 129 atoms): 397 to 878 s each on 16 vCPUs (AMD EPYC, AMD EPYC 9755, Intel Xeon 6975P-C).", "PBEsol single point, with a search for lower electronic states, in the DFT code (128 atoms): 121 s on 16 vCPUs (AMD EPYC).", "RPBE single point, with a search for lower electronic states, in the DFT code (128 atoms): 146 s on 16 vCPUs (AMD EPYC)."]}